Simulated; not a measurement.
{"film": "amorphous SnO₂", "defect": "an oxygen vacancy", "series": "Oxygen vacancies in amorphous SnO₂, from site to site", "method": "Plane-wave PAW DFT in our DFT code, at the one k-point (¼, ¼, ¼) and at the film's own fixed lattice. r²SCAN found the structures, with the middle of a smooth cutoff at 330 eV in the searches and then at 540 eV. HSE06, DD-PBE0 and HISS are single points at those structures, at 510 eV. DD-PBE0 has 1/ε∞ = 0.259 of exact exchange, by the film's calculated ε∞, and HISS is a double range-separated hybrid. An even number of electrons was relaxed without spin, and then tested for a lower magnetic state in r²SCAN, but in the hybrids only at saddles with a narrow gap. \"HSE06, relaxed\" is no single point, but has each structure converged again in HSE06. At each charge DFT relaxed starting structures about the site, and for a full shell that stayed there a learned potential proposed more. The lowest form at the site was taken, which needn't be the lowest in the cell. Where hops were searched, it then settled, step by step, into any lower minimum that it reaches with its electrons kept, either over less than 0.2 eV or, if that minimum is no hop away, by a way no higher than its lowest hop. Values are for the settled form unless they say otherwise. A vacancy lies at that O site of the perfect film which is left over when all O are matched to those by the least movement, so it can move while trapped electrons stay on some of the same metals. An ionised one often settles at another site, and its main level then includes that move. Annealing, which wasn't done, would let an ionised one find lower sites and the glass close up further about it, and so raise its levels. Where no other start held two electrons, some moved metals or an O by 1 to 3 Å to make room for them, and how fast such a form arises is unknown. A hop moves an O or H by over 1.5 Å to another site, or changes what an H is bonded to. It keeps any trapped electrons at every minimum and saddle on its way, and in r²SCAN has a barrier back of at least 0.15 eV. Its barrier is r²SCAN's highest saddle over the start, with no zero-point energy or correction for images. Where it has several, those within 0.1 eV of that one were tested too, and some lower ones, as where its prefactor is large. Its rate adds the waiting time over any of them that lengthens the wait by a quarter or more in some method. An untested one may still be the slowest. A rate is along that one way, and counts no time in any minimum but the start. A hop's end may fall further. A single hop may be undone, so these aren't the activation energies of diffusion. Climbing-image nudged elastic bands (NEBs) ran towards the likeliest neighbouring minima. A saddle was sought at each hump, and any that converged was relaxed down both sides, until saddles, or NEBs with no hump, joined the two ends, or a few rounds had run. The lowest hops found are given, with each sort of end in turn. Rates are from harmonic transition-state theory with quantum modes and no thermal expansion, times Skodje and Truhlar's tunnelling factor for a parabolic barrier. A prefactor is one saddle's rate divided by exp(−barrier/kT), so it includes the zero-point energy, which the barrier leaves out. Every method's rate has r²SCAN's prefactor, in which any other mode within 15 cm⁻¹ of zero counts as 15. The modes are the whole cell's, at the lower cutoff. Structures and charges are r²SCAN's. A metal counts as bonded to O and to H within 2.6 and 2.35 Å for Sn. A bond to O is broken or made if it passes that by 0.15 Å on both sides. Coordinates are in Å from the O, the vacant site, the H or the middle of two H.", "film's_making": "The film is modelled by 6 cubic and periodic cells of 156 atoms, with no surface and no hydrogen of their own. They're fully oxidised (Sn at +4), so no cation dopes them, and they have no carriers. A learned potential cooled each from a melt, at 30 K/ps from 1,900 to 700 K, at no pressure. r²SCAN relaxed the cells to zero pressure, though a cube keeps a shear stress, mostly of 1 to 2 GPa, and aged them: it put a vacancy (neutral, and +2) or a proton at each O, or a hydride beside each metal atom, relaxed, undid that and relaxed again, and kept forms that were over 0.04 eV lower with no O–O or metal–metal bond. A wider search can still find lower ones. A sputtered or ALD film isn't made so, and its structure may differ.", "known_errors": "A random sample of defects was repeated, across some tens of amorphous oxides of In or Sn with various other cations. At the same structures, 55 r²SCAN barriers differed in VASP by 0.04 eV (root mean square; 5% of their mean). Against the RPA at the same structures, 227 barriers differed by 14% of their mean in r²SCAN, 8% in HSE06, 7% in DD-PBE0 and 18% in HISS (root mean squares). On average r²SCAN's were 7% lower, and HISS's 7% higher. The following tests are of the same methods in amorphous In–Ga–Zn oxides, and not in this film. At 34 sites r²SCAN's search was repeated with twice the effort and another seed. Of their 50 lowest barriers, 37 stayed within 0.05 eV. The rest moved by a median of 24%, and three several-fold, mostly as the defect began in another form. At the full cutoff and with opposite finite differences, 12 hops' r²SCAN prefactors moved by 0.08 of a decade (root mean square; 20%), but the harmonic approximation itself wasn't tested. Converged again in cells eight times as large, in r²SCAN at the lower cutoff, 61 barriers moved by 0.10 eV (root mean square; 12% of their mean), and most where the defect rearranges the film widely. Nine more had saddles whose filled level lay over r²SCAN's conduction edge or within 0.3 eV of it, and at least four of those ionised. Even with their electrons kept at the defect, the nine fell by 25% on average (17% in HSE06 at those structures), and two by over 75%. ", "lab_check": "Nothing that this method gives for defects in this film has been checked against measurements. Against six measured amorphous oxides with Sn or Mg, HSE06's gaps were on average 31% too narrow, and HISS's and DD-PBE0's 12 and 15% off (root mean squares). What follows is of the same method in oxides of In, Ga and Zn alone. We found no measured barrier or rate that is known to be this defect's, so these values are unchecked. Models of films' anneals and transistors' drift that were built on like calculations have missed their tests against measurements.", "cell": {"atoms": "Sn52 O104", "side_Å": 12.71, "film's_density_g/cm³": 6.41}, "site": "cell 3, site 57 (Sn2), an O that was chosen at random, apart from its cell's others", "charges": [{"charge": "+2", "start": {"vacant_O_site_in_the_perfect_film,_which_isn't_the_chosen_one": {"its_metals_(and_how_many_O_each_has)": "Sn at 2.05 Å (6 O), Sn at 2.07 Å (6 O), Sn at 2.14 Å (6 O)", "Bader_charge_e": -1.26, "electron's_potential_energy_over_the_mean_at_O_eV": 0.73}}, "search": "17 relaxations at neighbouring places, 32 NEBs and 36 saddles", "hops": [{"hop": "the vacancy moves", "saddles_on_the_way": 1, "film's_change": {"furthest_move": "O by 2.65 Å", "move_over_0.5_Å": "2 O and 2 Sn", "bonds_broken": "4 Sn–O", "bonds_made": "4 Sn–O"}, "saddle": {"its_unstable_mode_moves_most": "O", "moving_O's_metals": "Sn at 1.92 Å (6 O), Sn at 1.94 Å (6 O)", "atoms_within_3.5_Å_of_the_moving_O_xyz": "O 0.00 0.00 0.00; Sn 0.92 -1.61 0.47; Sn -1.56 1.14 0.21; O -1.69 0.91 -1.79; O 2.52 -0.58 -0.54; O 0.03 -2.37 -1.31; O -0.44 2.77 -0.04; Sn -0.98 -0.90 -2.48; O -1.60 0.84 2.31; O -0.49 -2.33 1.82; O -2.93 -0.65 0.38; O 0.80 -0.44 -3.18; O 2.48 -1.55 1.79", "imaginary_wavenumber_cm⁻¹": 133}, "end": {"metals_about_the_emptied_site": "Sn2"}, "end_over_the_start_eV": {"r²SCAN": 0.76, "HSE06": 0.79, "DD-PBE0": 0.79, "HISS": 0.84, "HSE06, relaxed": 0.8}, "barrier_eV": {"r²SCAN": 1.06, "HSE06": 1.02, "DD-PBE0": 1.02, "HISS": 1.0, "HSE06, relaxed": 1.02}, "barrier's_range_across_methods": {"eV": 0.06, "percent_of_their_mean": 6}, "zero-point_change_eV": 0.01, "rates": {"100 °C": {"prefactor_THz": 16.0, "log10_of_the_rate_per_second": {"r²SCAN": -1.1, "HSE06": -0.6, "DD-PBE0": -0.6, "HISS": -0.3, "HSE06, relaxed": -0.5}, "range_in_decades": 0.8}, "250 °C": {"prefactor_THz": 18.0, "log10_of_the_rate_per_second": {"r²SCAN": 3.1, "HSE06": 3.5, "DD-PBE0": 3.5, "HISS": 3.6, "HSE06, relaxed": 3.5}, "range_in_decades": 0.6}, "400 °C": {"prefactor_THz": 20.0, "log10_of_the_rate_per_second": {"r²SCAN": 5.4, "HSE06": 5.7, "DD-PBE0": 5.7, "HISS": 5.8, "HSE06, relaxed": 5.7}, "range_in_decades": 0.4}}}, {"hop": "the vacancy moves", "saddles_on_the_way": 2, "film's_change": {"furthest_move": "O by 2.16 Å", "move_over_0.5_Å": "4 O and 3 Sn", "bonds_broken": "5 Sn–O", "bonds_made": "3 Sn–O"}, "saddle": {"its_unstable_mode_moves_most": "O", "moving_O's_metals": "Sn at 1.96 Å (6 O), Sn at 2.43 Å (6 O), Sn at 2.51 Å (5 O)", "atoms_within_3.5_Å_of_the_moving_O_xyz": "O 0.00 0.00 0.00; Sn 0.51 0.90 1.67; Sn -1.59 -1.83 0.23; Sn 0.18 2.09 -1.38; O 1.14 -2.02 -1.08; O -2.45 -0.25 -0.85; O -1.67 1.02 1.80; O 1.13 2.46 0.31; O -0.96 1.53 -2.80; O 2.57 0.80 2.00; O -1.89 -1.59 2.27; Sn 2.68 -1.05 -1.84; O 0.02 -0.14 3.49", "imaginary_wavenumber_cm⁻¹": 166}, "end": {"metals_about_the_emptied_site": "Sn2"}, "end_over_the_start_eV": {"r²SCAN": 1.58, "HSE06": 1.57, "DD-PBE0": 1.57, "HISS": 1.63, "HSE06, relaxed": 1.55}, "barrier_eV": {"r²SCAN": 2.04, "HSE06": 2.09, "DD-PBE0": 2.1, "HISS": 2.24}, "barrier's_range_across_methods": {"eV": 0.2, "percent_of_their_mean": 10}, "zero-point_change_eV": 0.01, "rates": {"100 °C": {"prefactor_THz": 5.7, "log10_of_the_rate_per_second": {"r²SCAN": -14.8, "HSE06": -15.4, "DD-PBE0": -15.6, "HISS": -17.5}, "range_in_decades": 2.8}, "250 °C": {"prefactor_THz": 6.1, "log10_of_the_rate_per_second": {"r²SCAN": -6.9, "HSE06": -7.3, "DD-PBE0": -7.4, "HISS": -8.8}, "range_in_decades": 2.0}, "400 °C": {"prefactor_THz": 6.4, "log10_of_the_rate_per_second": {"r²SCAN": -2.5, "HSE06": -2.8, "DD-PBE0": -2.9, "HISS": -4.0}, "range_in_decades": 1.5}}, "notes": ["At the saddle, relaxing in HSE06 led to another structure, with a move of 0.5 Å, so that has no value."]}, {"hop": "the vacancy moves", "saddles_on_the_way": 1, "film's_change": {"furthest_move": "O by 2.83 Å", "move_over_0.5_Å": "7 O and 3 Sn", "bonds_broken": "8 Sn–O", "bonds_made": "8 Sn–O"}, "saddle": {"its_unstable_mode_moves_most": "O", "moving_O's_metals": "Sn at 1.98 Å (6 O), Sn at 2.00 Å (6 O)", "atoms_within_3.5_Å_of_the_moving_O_xyz": "O 0.00 0.00 0.00; Sn -1.31 -0.49 -1.41; Sn 1.24 1.35 -0.80; O 0.26 0.34 -2.46; O -1.31 0.83 2.08; O 2.30 0.83 1.05; O -0.43 -2.34 -1.52; Sn 1.10 -2.66 -0.34; O 0.17 -2.53 1.46; O -2.71 -1.21 -0.04; O 2.70 -0.01 -1.34; O 0.16 2.97 -1.41; O 2.60 -1.99 0.81; O -2.51 0.88 -2.19; Sn -3.01 -0.01 1.67", "imaginary_wavenumber_cm⁻¹": 86}, "end": {"metals_about_the_emptied_site": "Sn3"}, "end_over_the_start_eV": {"r²SCAN": 1.19, "HSE06": 1.02, "DD-PBE0": 1.01, "HISS": 0.91, "HSE06, relaxed": 1.03}, "barrier_eV": {"r²SCAN": 2.43, "HSE06": 2.42, "DD-PBE0": 2.43, "HISS": 2.55}, "barrier's_range_across_methods": {"eV": 0.13, "percent_of_their_mean": 5}, "zero-point_change_eV": -0.01, "rates": {"100 °C": {"prefactor_THz": 38.0, "log10_of_the_rate_per_second": {"r²SCAN": -19.3, "HSE06": -19.1, "DD-PBE0": -19.3, "HISS": -20.9}, "range_in_decades": 1.8}, "250 °C": {"prefactor_THz": 40.0, "log10_of_the_rate_per_second": {"r²SCAN": -9.8, "HSE06": -9.7, "DD-PBE0": -9.8, "HISS": -11.0}, "range_in_decades": 1.3}, "400 °C": {"prefactor_THz": 41.0, "log10_of_the_rate_per_second": {"r²SCAN": -4.6, "HSE06": -4.5, "DD-PBE0": -4.6, "HISS": -5.5}, "range_in_decades": 1.0}}, "notes": ["At the saddle, a run in relaxed HSE06 failed."]}]}, {"charge": "0", "start": {"vacant_O_site_in_the_perfect_film": {"its_metals_(and_how_many_O_each_has)": "Sn at 1.94 Å (6 O), Sn at 2.00 Å (5 O)", "Bader_charge_e": -1.26, "electron's_potential_energy_over_the_mean_at_O_eV": 0.94}, "trapped_electrons": {"of_the_highest_filled_level": "Sn with 4 O has 40% (and gains 1.03 e)"}}, "search": "12 relaxations at neighbouring places, 11 NEBs and 13 saddles", "ionising": "It can give electrons to the conduction band. In r²SCAN the lowest such way found has its top 0.20 eV over the start. That is only an upper bound, and has no rate, since the band lies well over its true edge at this k-point.", "hops": "None with a converged saddle and its electrons trapped all the way was found within about 3.5 eV, which doesn't show that there is none.", "notes": ["The search went on past any minimum in which its electrons stayed on the same two metals, or in the same lone pair of a Sn, Sb or Ge, and counted that as its own site."]}], "note_on_the_runs": "A run of rough relaxations has up to four, with the time of all and the steps of the longest.", "run_times": ["rough r²SCAN relaxations of a search, in our DFT code, 9 runs (155 atoms): 313 to 897 s each on 4 vCPUs (AMD EPYC, AMD EPYC 9755, Intel Xeon).", "rough r²SCAN bands, with their saddles and descents, in our DFT code, 43 runs (155 atoms): 229 to 4,236 s each on 4 vCPUs (AMD EPYC, AMD EPYC 9755, Intel Xeon).", "r²SCAN saddle search and single point, in our DFT code, 4 runs (155 atoms): 177 to 2,744 s each on 8 vCPUs (AMD EPYC, AMD EPYC 9755, Intel Xeon).", "single points in HSE06, DD-PBE0, HISS, with the search for lower states, in our DFT code, 6 runs (155 atoms): 37 to 49 s each on one H100.", "HSE06 saddle search and single point, in our DFT code, 2 runs (155 atoms): 44 to 66 s each on one H100.", "r²SCAN relaxation and single point, in our DFT code, 3 runs (155 atoms): 137 to 257 s each on 8 vCPUs (AMD EPYC).", "HSE06 relaxation and single point, in our DFT code, 3 runs (155 atoms): 21 to 38 s each on one H100.", "the whole cell's rough r²SCAN force constants, by finite differences, in our DFT code, 4 runs (155 atoms): 132 to 193 s each on one H100."]}